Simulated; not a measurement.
{"formula": "CrCm2N4", "space_group": "Pnma", "property": "Bader charges", "method": {"name": "r²SCAN, with Bader's analysis of the density", "program": "our DFT code", "known_error": "In our tests on over 100 crystals, our DFT code's and VASP's mean charges of an element differed by 0.01 e in the median, and by about 0.3 e at most, in perchlorates, where our DFT code's match a calculation with all the electrons."}, "notes": ["Sites are numbered by element in the order of the structure's list, and are given only where an element's atoms differ by 0.05 e or more.", "A Bader charge is not an oxidation state: in a salt it's usually smaller, and in an alloy it also counts how the atoms share the space.", "Our own script averages the atoms' charges, and gives any maximum of the density on a bond between two like atoms of a non-metal or metalloid to those atoms.", "The values leave out spin–orbit coupling.", "The remaining notes are on the crystal's structure and ground state.", "Nearly all the compounds of Cm from which the hull is built are copies of like elements' compounds, so a missing competing phase is likelier than usual.", "The gap in r²SCAN is typically 20 to 30% too narrow, by our tests.", "r²SCAN can choose the wrong magnetic order, or give one to a crystal that really has none."], "structure": {"cell": {"a": 7.069, "b": 5.433, "c": 9.809}, "sites": [["Cr", "4c", 0.2238, 0.25, 0.0735], ["Cm", "4c", 0.1532, 0.25, 0.4293], ["Cm", "4c", 0.4843, 0.25, 0.6916], ["N", "4c", 0.2949, 0.25, 0.9046], ["N", "4c", 0.4817, 0.25, 0.4149], ["N", "8d", 0.1756, 0.0061, 0.644]], "relaxed_in": "r²SCAN", "starting_structure": "a guess, made by putting other elements into another crystal's structure, with its cell estimated from like compounds, by learned potentials and a fit to DFT's volumes"}, "values": {"mean_charges_e": {"Cr": 1.74, "Cm": 1.94, "N": -1.4}, "charges_of_unlike_sites_e": {"Cm1": 1.91, "Cm2": 1.96}, "mean_basin_volumes_Å3": {"Cr": 7.2, "Cm": 17.2, "N": 13.1}}, "ground_state": {"method": "r²SCAN", "program": "our DFT code", "energy_above_hull_meV_per_atom": 0, "magnetic_order": "ferrimagnetic"}, "notes_on_the_results": {"notes": ["The remaining notes are on the crystal's structure and ground state.", "Its opposed Cm moments are equal, as in an antiferromagnet, and it counts as ferrimagnetic only because no symmetry relates their sites."]}, "run_times": {"this_property": ["Our DFT code, r²SCAN single point with Bader charges (28 atoms, 126 k-points, spin-polarised): 62 s on 16 vCPUs (Intel Xeon)."]}}